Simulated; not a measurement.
{"formula": "CmPSe4", "space_group": "P-1", "property": "effective masses", "method": {"name": "r²SCAN+rVV10 without spin–orbit coupling or phonons, as the bare bands' conductivity masses, averaged over each edge's carriers at 300 K", "program": "The DFT code and BoltzTraP2 26.3.1", "known_error": "We have no test on magnets or on f bands, whose masses depend strongly on the functional."}, "notes": ["A carrier's mass is the harmonic mean over directions.", "The distance to the next band is the least at one k-point, among the states within 0.1 eV of the edge.", "The moments are held in their order, which a real crystal may have lost at 300 K. Another order, even of nearly the same energy, can halve or double a heavy mass.", "In reality an actinide's 5f bands are much changed by spin–orbit coupling and by correlation, which are left out, so the figures for any edge that is made of them are only a rough guide.", "Coordinates of k are in the reciprocal axes of the conventional cell.", "The remaining notes are on the crystal's structure and ground state.", "Nearly all the compounds of Cm from which the hull is built are copies of like elements' compounds, so a missing competing phase is likelier than usual.", "The gap in r²SCAN+rVV10 is typically 20 to 30% too narrow, by our tests.", "r²SCAN+rVV10 can choose the wrong magnetic order, or give one to a crystal that really has none."], "values": {"electron_mass_mₑ": 0.84, "electron_masses_by_direction_mₑ": {"at 14° from a": 0.55, "at 16° from the normal to the ac plane": 0.74, "at 10° from c": 2.5}, "electron_mass_within_layers_mₑ": 0.64, "electron_density_of_states_mass_mₑ": 1.4, "effective_density_of_conduction_states_at_300_K_per_cm3": 4e+19, "conduction_bottom_at": "near k = (0, 0.06, 0.29)", "distance_to_the_next_conduction_band_of_its_spin_eV": 0.35, "hole_mass_mₑ": 1.8, "hole_masses_by_direction_mₑ": {"at 7° from the normal to the bc plane": 1.0, "at 21° from c": 1.9, "at 20° from the normal to the ac plane": 7.9}, "hole_mass_within_layers_mₑ": 1.8, "hole_density_of_states_mass_mₑ": 3.4, "effective_density_of_valence_states_at_300_K_per_cm3": 1.6e+20, "valence_top_at": "zone-boundary point k = (0, 0, 0.5)", "distance_to_the_next_valence_band_of_its_spin_eV": 0.08}, "structure": {"cell": {"a": 6.857, "b": 6.722, "c": 7.219, "alpha": 87.32, "beta": 86.64, "gamma": 84.91}, "sites": [["Cm", "2i", 0.2166, 0.2085, 0.0642], ["P", "2i", 0.2411, 0.6985, 0.2085], ["Se", "2i", 0.0216, 0.0911, 0.7333], ["Se", "2i", 0.2364, 0.6263, 0.9097], ["Se", "2i", 0.2561, 0.4339, 0.3906], ["Se", "2i", 0.4828, 0.8898, 0.2487]], "relaxed_in": "r²SCAN+rVV10", "starting_structure": "a guess, made by putting other elements into another crystal's structure, with its cell estimated from like compounds, by learned potentials and a fit to DFT's volumes"}, "ground_state": {"method": "r²SCAN+rVV10", "program": "dft", "energy_above_hull_meV_per_atom": 0, "magnetic_order": "antiferromagnetic"}, "run_times": {"this_property": ["r²SCAN+rVV10 single point with band energies, 6 runs (12 atoms, 128 k-points, spin-polarised): from 2.6 min (bands at 1 k-point) to 7.1 min (bands at 320 k-points) on 16 vCPUs (Intel Xeon), summing to 29 min.", "BoltzTraP2, band interpolation and Boltzmann transport (12 atoms, 10 bands, 599 irreducible k-points): 7 s on 4 vCPUs (Intel Xeon).", "Together these used 7.9 vCPU-hours."]}}